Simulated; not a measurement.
{"material": "P6/mmm TaB₂(10-11) on R-3c Cr₂O₃(0001)", "family": "metals on semiconductors and insulators", "design": {"substrate": "Cr2O3", "film": "TaB2", "fit": 1}, "method": "One abrupt interface between two stoichiometric slabs in vacuum, at 0 K, with the film strained to the substrate. Indices are on the axes of each space group's standard setting. Each crystal was relaxed beforehand in r²SCAN+rVV10 in VASP. The learned potential PET-MAD ranked its faces and endings, and with D3 chose the arrangement, and but for magnetic metals and some other magnets set the film's thinning and inner displacements and each slab's far face, which DFT holds as they are. r²SCAN+rVV10 in our DFT code (PAW, 480 eV, dipole correction) relaxed up to 6 Å on each side of the interface, and the same atoms of each slab alone, for up to three pairs of endings. The values are those of the pair with the highest work of separation less the cost of its two cuts, which is the potential's less what the bare slabs gain in DFT. Band edges are those of the unstrained bulk crystals in HSE06, plus any spin–orbit shift from r²SCAN in VASP, lined up by the atoms' potentials in each slab's middle, and followed to the interface along any field there.", "check_against_measurements": {"summary": "The barriers were compared with published measurements on 249 pairs, whatever face was measured and with a pair's two barriers related by its measured gap, and were 0.45 eV off for electrons and 0.53 for holes (root mean square), with the largest misses on wide gaps. Their differences between two substrates under one metal beat predicting none, though for electrons only narrowly without the gaps of over 5 eV, but those between two metals on one substrate didn't: they were 0.44 eV off against 0.38, though 70% of those measured at 0.2 eV or more had the right sign. The works were compared with those of 62 pairs, mostly from liquid drops on ceramics or glass and then raised by 28% (the median by which the solid metals' calculated surface energies exceed their liquids' measured surface tensions), and were 0.76 J/m² too high on average, most of all on nitrides, SiC and diamond, and their differences were worse than predicting none (1.04 against 0.54 J/m²). The dipole is unchecked. Where two metals' barriers were calculated to differ by 0.65 eV or more, the measured difference was typically a third of that, so a ranking of metals is the calculation's, and may not hold in real contacts. The 25 electron barriers that were calculated at 0.6 eV or less, with 1.5 eV or more for holes, were 0.5 eV too low on average. About a fifth of the library was added after this comparison: most of its magnets, ordered alloys and semimetals, every crystal of over 24 atoms, and those with Pr, Nd or a noble gas. Eleven electron barriers with those metals, seven of them Cr's, were then 0.77 eV off, or 0.43 without Cr on BN, which was 2.2 eV too low. Three more were stopped unfinished.", "properties": {"electron barrier": {"bar": "missed, with an error in a change of substrate of 0.63 eV, against a bar of 0.40 and 1.31 for predicting no change", "least_change_taken_as_resolved": "0.65 eV"}, "hole barrier": {"bar": "missed, with an error in a change of substrate of 0.80 eV, against a bar of 0.40 and 1.71 for predicting no change", "least_change_taken_as_resolved": "0.8 eV"}}, "failed": {"a barrier's change between two metals on one substrate": "an error of 0.44 eV, against a bar of 0.40 and 0.38 for predicting no change", "work of separation": "an error in a change of 1.04 J/m², against a bar of 0.45 and 0.54 for predicting no change"}}, "known_limit": "Against measurements of liquid metals on crystals with a gap, this method's works of separation did worse than predicting no change. They are those of ideal, clean faces, and can be many times the measured ones, above all on diamond, SiC and nitrides. Our DFT code often warns that a k-mesh, which is shifted off Γ, lacks the crystal's symmetry. For 107 bulk crystals with that warning, the HSE06 gaps were within 0.1 eV of VASP's. Its effect on the slabs is untested.", "warnings": ["HSE06 can miss a magnet's gap by over 1 eV. It makes those of iron(III)'s and chromium(III)'s oxides too wide, and those of manganese(II)'s compounds too narrow.", "Nothing tests how far the two crystals would react in time, or whether this interface could be grown. Other faces, endings or oxygen contents can give very different values."], "substrate": {"formula": "Cr2O3", "space_group": "R-3c", "lattice_lengths_A": [4.943, 4.943, 13.626], "face": "(0001)", "cells_in_the_ending": 1, "outer_planes_before_relaxing": "Cr, O₃ at 0.9 Å, Cr at 1.9 Å, Cr at 2.3 Å", "on_the_relaxed_bare_face": "each element's outermost atom lies at a depth of 0.0 Å for Cr and 0.4 Å for O", "space_group_note": "The group is that without the spins. The cell was relaxed in a magnetic order of lower symmetry.", "hse06_gap_eV": 4.54, "r2scan_rvv10_gap_without_spin_orbit_coupling_eV": 2.59, "spin_orbit_coupling_included": false, "bare_ionisation_energy_eV": 6.2, "bare_electron_affinity_eV": 1.66}, "film": {"formula": "TaB2", "space_group": "P6/mmm", "lattice_lengths_A": [3.082, 3.082, 3.31], "face": "(10-11)", "cells_in_the_ending": 1, "outer_planes_before_relaxing": "B, Ta at 0.3 Å, B at 0.7 Å, B at 2.1 Å", "on_the_relaxed_bare_face": "each element's outermost atom lies at a depth of 0.0 Å for B and 0.4 Å for Ta", "note": "The lattice lengths are the unstrained crystal's, and the bare levels the strained film's.", "bare_work_function_eV": 4.49}, "fit": "5 cells of TaB₂(10-11) on 3 of Cr₂O₃(0001), with [4-51-3] along [10-10], in 63.5 Å² and 210 atoms; the film is strained by +0.7% and −3.8% in the plane and +1.0% along its normal", "values": {"electron_barrier_eV": 2.12, "hole_barrier_eV": 2.43, "work_of_separation_J_per_m2": 1.32, "shortest_distance_across_A": 2.05, "interface_dipole_eV": 0.71}, "standard_errors": {}, "definitions": {"electron_barrier_eV": "The substrate's conduction edge less the Fermi level.", "hole_barrier_eV": "The Fermi level less the substrate's valence edge.", "work_of_separation_J_per_m2": "The energy to part the interface into two relaxed slabs, with the film still strained.", "shortest_distance_across_A": "The shortest distance between an atom of the substrate and one of the film.", "interface_dipole_eV": "How far joining raises the film's levels against the substrate's, from where a common vacuum level puts them."}, "search": ["the learned potential PET-MAD, with D3's dispersion, relaxed 32 placings, and has a work of separation of 1.47 J/m² for this one", "Cr₂O₃ ends, before relaxing and in one cell of its face, in Cr, O₃ at 0.9 Å, Cr at 1.9 Å, Cr at 2.3 Å", "TaB₂ ends, before relaxing and in one cell of its face, in B, Ta at 0.3 Å, B at 0.7 Å, B at 2.1 Å", "the potential has no spin, and was given Ga in place of Cr"], "other_endings": [], "bonding": "shortest distance across 2.05 Å (B–Cr, the film's atom first); contacts within 1.17 times their covalent radii and 0.7 Å of both atoms' shortest: B–Cr 9.5 per nm² at 2.05–2.54 Å, Ta–O 4.7 per nm² at 2.42–2.63 Å", "magnetism": ["bulk Cr₂O₃ is antiferromagnetic, with 2.8 µB on Cr, which came lowest from 10 collinear starts in VASP's r²SCAN before it was relaxed, by 23 meV for each magnetic atom; longer and non-collinear orders weren't tried, and the real crystal's may differ", "in our DFT code's spheres, which differ from VASP's, its magnetic atoms nearest the interface have 1.7 to 2.2 µB on Cr, against 2.1 µB on Cr at the bare face; inside the slab they have 2.3 to 2.4 µB on Cr", "Cr₂O₃'s cells are counted as magnetic ones, and its slab's moments needn't cancel", "with spins started as in the bulk, the joined cell has 1.1 µB, and its parts 0.0"], "moments_of_the_structures_atoms_bohr_magnetons": [2.08, -0.05, -0.05, -0.05, -2.23, 2.36, 0.0, 0.0, 0.0, -2.3, 2.3, 0.0, 0.0, 0.0, -2.33, 2.36, 0.0, 0.0, 0.0, -2.34, 2.35, -0.0, 0.0, 0.0, -2.34, 2.34, -0.0, 0.0, 0.0, -2.33, 2.34, -0.01, 0.0, 0.01, -2.29, 2.22, 0.0, -0.02, 0.01, -1.77, 2.08, -0.05, -0.05, -0.05, -2.23, 2.36, 0.0, 0.0, 0.0, -2.3, 2.3, 0.0, 0.0, 0.0, -2.33, 2.36, 0.0, 0.0, 0.0, -2.34, 2.35, 0.0, 0.0, -0.0, -2.34, 2.34, 0.0, -0.0, 0.0, -2.34, 2.34, 0.0, 0.01, 0.01, -2.33, 2.25, 0.0, 0.0, 0.01, -1.72, 2.08, -0.05, -0.05, -0.05, -2.23, 2.36, 0.0, 0.0, 0.0, -2.3, 2.3, 0.0, 0.0, 0.0, -2.33, 2.36, 0.0, 0.0, 0.0, -2.34, 2.34, -0.0, 0.0, -0.0, -2.34, 2.34, 0.0, -0.0, 0.0, -2.3, 2.33, 0.0, 0.01, 0.01, -2.33, 2.16, -0.0, 0.01, -0.01, -2.15, 0.0, -0.0, -0.0, 0.0, -0.0, -0.0, -0.0, -0.0, -0.0, -0.0, -0.0, -0.0, -0.0, 0.01, 0.0, -0.01, 0.01, -0.0, -0.0, -0.0, 0.0, -0.0, -0.0, -0.0, -0.0, -0.0, -0.0, 0.0, -0.0, -0.0, -0.0, -0.0, 0.0, -0.0, -0.04, 0.03, -0.0, -0.0, 0.0, 0.0, 0.0, -0.0, -0.0, -0.0, -0.0, -0.0, -0.0, -0.0, -0.0, -0.01, 0.0, -0.01, -0.02, 0.0, 0.0, -0.0, -0.0, -0.0, -0.0, -0.0, -0.0, -0.0, -0.0, -0.0, -0.0, -0.0, -0.0, 0.01, -0.0, 0.01, -0.02, 0.02, 0.0, -0.01, -0.0, 0.0, -0.0, -0.0, 0.0, -0.0, -0.0, 0.0, 0.0, 0.0, -0.0, 0.0, 0.0, -0.01, -0.03, 0.03], "structure": {"cell_A": [[0.0, 8.562, 0.0], [-7.415, -4.281, 0.0], [0.0, 0.0, 43.2]], "symbols": "Cr O O O Cr Cr O O O Cr Cr O O O Cr Cr O O O Cr Cr O O O Cr Cr O O O Cr Cr O O O Cr Cr O O O Cr Cr O O O Cr Cr O O O Cr Cr O O O Cr Cr O O O Cr Cr O O O Cr Cr O O O Cr Cr O O O Cr Cr O O O Cr Cr O O O Cr Cr O O O Cr Cr O O O Cr Cr O O O Cr Cr O O O Cr Cr O O O Cr Cr O O O Cr Cr O O O Cr B Ta B B Ta B B Ta B B Ta B B Ta B B Ta B B Ta B B Ta B B Ta B B Ta B B Ta B B Ta B B Ta B B Ta B B Ta B B Ta B B Ta B B Ta B B Ta B B Ta B B Ta B B Ta B B Ta B B Ta B B Ta B B Ta B B Ta B B Ta B B Ta B B Ta B", "substrate_atoms": 120, "positions_from_the_learned_potential_A": [[-4.94, 2.85, 6.86], [-3.18, 2.92, 7.02], [-0.83, 1.3, 7.02], [-5.88, 4.35, 7.02], [-2.47, 1.43, 7.93], [-2.47, 4.28, 8.27], [-1.71, 2.75, 9.27], [-1.7, 0.11, 9.27], [-4.0, 1.42, 9.27], [-4.94, 2.85, 10.13], [-2.47, 1.43, 10.7], [-5.7, 1.54, 11.54], [-5.7, 4.17, 11.54], [-3.42, 2.85, 11.54], [-2.47, 4.28, 12.49], [-4.94, 2.85, 12.87], [-4.18, 1.32, 13.81], [-1.71, 2.96, 13.81], [-3.99, 4.28, 13.81], [-2.47, 1.43, 14.76], [-2.47, 4.28, 15.14], [-3.23, 0.11, 16.09], [-3.23, 2.74, 16.09], [-0.95, 1.43, 16.09], [-4.94, 2.85, 17.03], [-2.47, 1.43, 17.41], [-4.18, 4.17, 18.36], [-4.18, 1.54, 18.36], [-6.46, 2.85, 18.36], [-2.47, 4.29, 19.17], [-4.94, 2.85, 19.77], [-3.21, 2.95, 20.68], [-0.81, 1.37, 20.62], [-5.94, 4.28, 20.53], [-2.54, 1.38, 21.48], [-2.45, 4.4, 22.0], [-1.8, 3.23, 23.41], [-1.71, 0.23, 22.76], [-3.97, 1.4, 23.02], [-4.9, 2.97, 23.34], [-0.0, 2.85, 6.86], [-5.66, -1.37, 7.02], [-3.3, 5.58, 7.02], [-0.94, 4.35, 7.02], [-4.94, -2.85, 7.93], [-4.94, 0.0, 8.27], [-4.18, -1.53, 9.27], [-4.17, 4.39, 9.27], [-6.47, -2.86, 9.27], [-0.0, 2.85, 10.13], [-4.94, -2.85, 10.7], [-0.76, 1.54, 11.54], [-0.76, 4.17, 11.54], [-5.89, -1.43, 11.54], [-4.94, -0.0, 12.49], [-0.0, 2.85, 12.87], [-6.65, -2.96, 13.81], [-4.18, -1.32, 13.81], [-6.46, -0.0, 13.81], [-4.94, 5.71, 14.76], [-4.94, -0.0, 15.14], [-5.7, 4.39, 16.09], [-5.7, -1.54, 16.09], [-3.42, 5.71, 16.09], [-0.0, 2.85, 17.03], [-4.94, 5.71, 17.41], [-6.65, -0.11, 18.36], [-6.65, -2.74, 18.36], [-1.52, 2.85, 18.36], [-4.95, -0.0, 19.19], [-0.01, 2.87, 19.79], [-5.69, -1.31, 20.65], [-3.26, 5.62, 20.59], [-0.98, 4.29, 20.66], [-5.01, 5.66, 21.45], [-4.97, 0.02, 22.04], [-4.34, -1.32, 23.32], [-4.16, 4.5, 22.68], [-6.51, -2.91, 22.76], [-7.37, -1.42, 23.37], [-2.47, -1.43, 6.86], [-0.71, 7.2, 7.02], [-5.77, 1.3, 7.02], [-3.41, 0.07, 7.02], [-0.0, 5.71, 7.93], [-0.0, 0.0, 8.27], [-6.66, 2.75, 9.27], [-6.65, 0.11, 9.27], [-1.53, 5.7, 9.27], [-2.47, -1.43, 10.13], [-0.0, 5.71, 10.7], [-3.23, 5.82, 11.54], [-3.23, -0.11, 11.54], [-0.95, 7.13, 11.54], [-0.0, 8.56, 12.49], [-2.47, 7.13, 12.87], [-1.71, 5.6, 13.81], [-6.65, 2.96, 13.81], [-1.52, -0.0, 13.81], [-0.0, 5.71, 14.76], [-0.0, 8.56, 15.14], [-0.76, 4.39, 16.09], [-0.76, 7.02, 16.09], [-5.89, 1.43, 16.09], [-2.47, 7.13, 17.03], [-0.0, 5.71, 17.41], [-1.71, -0.11, 18.36], [-1.71, 5.82, 18.36], [-3.99, -1.43, 18.36], [-7.41, 4.28, 19.14], [-2.47, 7.13, 19.76], [-0.74, 7.26, 20.57], [-5.68, 1.32, 20.64], [-3.48, -0.05, 20.67], [-7.4, 1.48, 21.58], [-0.04, -0.0, 21.91], [-6.65, 2.84, 22.85], [-6.66, 0.14, 22.79], [-1.54, 5.87, 22.79], [-2.49, -1.29, 23.43], [-3.37, 6.14, 36.34], [-5.65, -2.82, 35.92], [-3.55, 4.53, 35.94], [-2.6, 3.98, 34.27], [-3.44, 6.18, 33.93], [-1.35, 4.97, 33.58], [-4.81, 5.26, 32.19], [-2.72, 4.05, 31.84], [-3.6, 6.27, 31.49], [-2.62, 5.71, 30.1], [-4.98, 5.36, 29.74], [-2.89, 4.14, 29.39], [-4.87, -1.55, 27.98], [-2.77, 5.8, 27.67], [-5.1, 5.45, 27.3], [-4.13, 4.89, 25.78], [-4.95, -1.46, 25.52], [-2.83, 5.83, 25.36], [-4.85, 3.57, 36.34], [-7.14, 3.18, 35.92], [-5.04, 1.97, 35.94], [-4.08, 1.41, 34.27], [-4.92, 3.61, 33.93], [-2.83, 2.41, 33.58], [-6.3, 2.69, 32.19], [-4.2, 1.48, 31.84], [-5.08, 3.7, 31.49], [-4.1, 3.14, 30.1], [-6.47, 2.79, 29.75], [-4.37, 1.58, 29.39], [-6.35, 4.44, 28.0], [-4.26, 3.23, 27.64], [-6.6, 2.86, 27.32], [-5.65, 2.29, 25.81], [-6.48, 4.51, 25.67], [-4.39, 3.3, 25.33], [-6.34, 1.0, 36.34], [-1.2, 4.89, 35.92], [-6.52, -0.6, 35.94], [-5.57, -1.15, 34.27], [-6.41, 1.04, 33.93], [-4.32, -0.16, 33.58], [-0.36, 4.4, 32.19], [-5.68, -1.09, 31.84], [-6.56, 1.13, 31.49], [-5.59, 0.57, 30.1], [-0.54, 4.5, 29.74], [-5.85, -0.99, 29.4], [-0.43, 6.15, 28.0], [-5.74, 0.66, 27.68], [-0.68, 4.57, 27.3], [-7.1, -0.25, 25.83], [-0.55, 6.22, 25.64], [-5.85, 0.72, 25.31], [-1.89, 0.15, 36.34], [-4.17, -0.25, 35.92], [-2.07, 7.1, 35.94], [-1.12, 6.55, 34.27], [-1.96, 0.19, 33.93], [-7.28, 3.26, 33.58], [-3.33, -0.73, 32.19], [-1.24, 6.62, 31.84], [-2.11, 0.28, 31.49], [-1.14, -0.29, 30.1], [-3.5, -0.63, 29.74], [-1.4, 6.72, 29.4], [-3.4, 1.02, 27.98], [-1.3, -0.2, 27.67], [-3.64, -0.55, 27.28], [-2.63, -1.11, 25.8], [-3.55, 1.1, 25.56], [-1.35, -0.16, 25.29], [-0.41, 2.72, 36.34], [-2.69, 2.32, 35.92], [-0.59, 1.11, 35.94], [-7.05, -3.72, 34.27], [-0.47, 2.76, 33.93], [-5.8, -2.73, 33.58], [-1.85, 1.84, 32.19], [-7.17, -3.65, 31.84], [-0.63, 2.84, 31.49], [-7.07, -2.0, 30.1], [-2.02, 1.93, 29.74], [-7.34, -3.56, 29.4], [-1.92, 3.58, 27.98], [-7.22, -1.91, 27.67], [-2.16, 2.01, 27.27], [-1.17, 1.43, 25.79], [-2.02, 3.63, 25.51], [-7.28, -1.86, 25.39]], "relaxed_positions_A": [[-4.94, 2.85, 6.86], [-3.18, 2.92, 7.02], [-0.83, 1.3, 7.02], [-5.88, 4.35, 7.02], [-2.47, 1.43, 7.93], [-2.47, 4.28, 8.27], [-1.71, 2.75, 9.27], [-1.7, 0.11, 9.27], [-4.0, 1.42, 9.27], [-4.94, 2.85, 10.13], [-2.47, 1.43, 10.7], [-5.7, 1.54, 11.54], [-5.7, 4.17, 11.54], [-3.42, 2.85, 11.54], [-2.47, 4.28, 12.49], [-4.94, 2.85, 12.87], [-4.18, 1.32, 13.81], [-1.71, 2.96, 13.81], [-3.99, 4.28, 13.81], [-2.47, 1.43, 14.76], [-2.47, 4.28, 15.14], [-3.23, 0.11, 16.09], [-3.23, 2.74, 16.09], [-0.95, 1.43, 16.09], [-4.94, 2.85, 17.03], [-2.47, 1.43, 17.41], [-4.18, 4.17, 18.36], [-4.18, 1.54, 18.36], [-6.46, 2.85, 18.36], [-2.48, 4.28, 19.31], [-4.93, 2.86, 19.68], [-3.23, 2.96, 20.64], [-0.81, 1.35, 20.61], [-5.87, 4.31, 20.58], [-2.49, 1.43, 21.68], [-2.48, 4.35, 21.9], [-1.8, 2.94, 23.06], [-1.68, 0.06, 22.7], [-3.95, 1.29, 23.08], [-4.93, 2.79, 23.39], [-0.0, 2.85, 6.86], [-5.66, -1.37, 7.02], [-3.3, 5.58, 7.02], [-0.94, 4.35, 7.02], [-4.94, -2.85, 7.93], [-4.94, 0.0, 8.27], [-4.18, -1.53, 9.27], [-4.17, 4.39, 9.27], [-6.47, -2.86, 9.27], [-0.0, 2.85, 10.13], [-4.94, -2.85, 10.7], [-0.76, 1.54, 11.54], [-0.76, 4.17, 11.54], [-5.89, -1.43, 11.54], [-4.94, 0.0, 12.49], [0.0, 2.85, 12.87], [-6.65, -2.96, 13.81], [-4.18, -1.32, 13.81], [-6.46, 0.0, 13.81], [-4.94, 5.71, 14.76], [-4.94, 0.0, 15.14], [-5.7, 4.39, 16.09], [-5.7, -1.54, 16.09], [-3.42, 5.71, 16.09], [0.0, 2.85, 17.03], [-4.94, 5.71, 17.41], [-6.65, -0.11, 18.36], [-6.65, -2.74, 18.36], [-1.52, 2.85, 18.36], [-4.94, 0.01, 19.32], [-0.0, 2.86, 19.67], [-5.7, -1.32, 20.65], [-3.28, 5.63, 20.63], [-0.94, 4.31, 20.63], [-4.98, 5.69, 21.68], [-4.95, -0.03, 21.95], [-4.4, -1.5, 23.14], [-4.2, 4.3, 22.75], [-6.57, -2.96, 22.82], [-7.43, -1.46, 23.31], [-2.47, -1.43, 6.86], [-0.71, 7.2, 7.02], [-5.77, 1.3, 7.02], [-3.41, 0.07, 7.02], [-0.0, 5.71, 7.93], [-0.0, 0.0, 8.27], [-6.66, 2.75, 9.27], [-6.65, 0.11, 9.27], [-1.53, 5.7, 9.27], [-2.47, -1.43, 10.13], [-0.0, 5.71, 10.7], [-3.23, 5.82, 11.54], [-3.23, -0.11, 11.54], [-0.95, 7.13, 11.54], [0.0, 8.56, 12.49], [-2.47, 7.13, 12.87], [-1.71, 5.6, 13.81], [-6.65, 2.96, 13.81], [-1.52, 0.0, 13.81], [0.0, 5.71, 14.76], [0.0, 8.56, 15.14], [-0.76, 4.39, 16.09], [-0.76, 7.02, 16.09], [-5.89, 1.43, 16.09], [-2.47, 7.13, 17.03], [0.0, 5.71, 17.41], [-1.71, -0.11, 18.36], [-1.71, 5.82, 18.36], [-3.99, -1.43, 18.36], [-7.41, 4.29, 19.28], [-2.48, 7.14, 19.67], [-0.75, 7.21, 20.55], [-5.68, 1.33, 20.67], [-3.41, 0.01, 20.66], [-7.44, 1.46, 21.65], [-0.04, -0.04, 21.81], [-6.66, 2.83, 22.86], [-6.66, 0.08, 22.8], [-1.59, 5.79, 22.82], [-2.53, -1.33, 23.65], [-3.37, 6.12, 36.35], [-5.65, -2.84, 35.93], [-3.55, 4.51, 35.95], [-2.59, 3.96, 34.28], [-3.44, 6.16, 33.94], [-1.35, 4.95, 33.59], [-4.81, 5.24, 32.2], [-2.71, 4.03, 31.85], [-3.59, 6.25, 31.5], [-2.62, 5.69, 30.11], [-4.97, 5.33, 29.76], [-2.88, 4.13, 29.39], [-4.87, -1.57, 27.98], [-2.76, 5.77, 27.65], [-5.1, 5.42, 27.29], [-4.13, 4.87, 25.74], [-4.93, -1.5, 25.5], [-2.83, 5.8, 25.33], [-4.85, 3.55, 36.35], [-7.13, 3.16, 35.93], [-5.03, 1.95, 35.95], [-4.08, 1.39, 34.28], [-4.92, 3.59, 33.94], [-2.83, 2.38, 33.59], [-6.29, 2.67, 32.2], [-4.2, 1.46, 31.85], [-5.07, 3.68, 31.5], [-4.1, 3.12, 30.11], [-6.46, 2.76, 29.75], [-4.36, 1.56, 29.38], [-6.34, 4.42, 28.0], [-4.25, 3.2, 27.65], [-6.59, 2.84, 27.31], [-5.64, 2.27, 25.78], [-6.47, 4.5, 25.67], [-4.36, 3.28, 25.31], [-6.33, 0.98, 36.35], [-1.2, 4.87, 35.93], [-6.51, -0.62, 35.95], [-5.56, -1.17, 34.28], [-6.4, 1.02, 33.94], [-4.31, -0.18, 33.59], [-0.36, 4.38, 32.2], [-5.68, -1.11, 31.85], [-6.56, 1.11, 31.5], [-5.58, 0.55, 30.11], [-0.52, 4.48, 29.75], [-5.85, -1.01, 29.39], [-0.42, 6.13, 27.99], [-5.7, 0.62, 27.66], [-0.66, 4.55, 27.3], [-7.09, -0.27, 25.75], [-0.54, 6.19, 25.62], [-5.83, 0.7, 25.3], [-1.88, 0.13, 36.35], [-4.16, -0.27, 35.93], [-2.07, 7.08, 35.95], [-1.11, 6.53, 34.28], [-1.95, 0.17, 33.94], [-7.28, 3.24, 33.59], [-3.32, -0.75, 32.2], [-1.23, 6.6, 31.85], [-2.11, 0.26, 31.5], [-1.13, -0.31, 30.11], [-3.49, -0.66, 29.75], [-1.4, 6.7, 29.38], [-3.38, 1.0, 27.98], [-1.28, -0.22, 27.64], [-3.63, -0.57, 27.27], [-2.63, -1.15, 25.85], [-3.53, 1.07, 25.55], [-1.35, -0.2, 25.26], [-0.4, 2.7, 36.35], [-2.68, 2.3, 35.93], [-0.58, 1.09, 35.95], [-7.04, -3.74, 34.28], [-0.47, 2.74, 33.94], [-5.8, -2.75, 33.59], [-1.84, 1.82, 32.2], [-7.16, -3.67, 31.85], [-0.63, 2.82, 31.5], [-7.07, -2.02, 30.11], [-2.0, 1.91, 29.75], [-7.33, -3.57, 29.39], [-1.9, 3.55, 27.99], [-7.22, -1.93, 27.64], [-2.14, 1.98, 27.28], [-1.17, 1.4, 25.7], [-2.01, 3.59, 25.6], [-7.29, -1.88, 25.31]], "largest_force_eV_per_A": 0.068}, "run_times": ["structure search with the learned potential PET-MAD and D3 (210 atoms): 407 s on 16 vCPUs (AMD EPYC).", "r²SCAN+rVV10 potentials and edges of a bulk crystal in our DFT code (10 atoms): 21 s on 16 vCPUs (AMD EPYC).", "HSE06 band edges of a bulk crystal in our DFT code (10 atoms): 43 s on 16 vCPUs (Intel Xeon).", "r²SCAN+rVV10 relaxation of a slab in our DFT code, 3 runs (90 to 210 atoms): 68 to 1,325 s each on 16 vCPUs (AMD EPYC).", "r²SCAN+rVV10 single point of a slab in our DFT code (210 atoms): 400 s on 60 vCPUs (Intel Xeon).", "r²SCAN+rVV10 single point of a slab in our DFT code, 2 runs (90 to 120 atoms): 59 to 116 s each on 16 vCPUs (AMD EPYC, Intel Xeon)."]}